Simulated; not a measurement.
{"material": "R-3m CsICl₂(0001) on P6₃/mmc MoSe₂(0001)", "family": "junctions of semiconductors and insulators", "design": {"substrate": "MoSe2", "film": "CsICl2", "fit": 1}, "method": "One abrupt interface between two stoichiometric slabs in vacuum, at 0 K, with the film strained to the substrate. Indices are on the axes of each space group's standard setting. Each crystal was relaxed beforehand in r²SCAN+rVV10 in VASP. The learned potential PET-MAD ranked its faces and endings, and with D3 chose the arrangement, and but for magnetic metals and some other magnets set the film's thinning and inner displacements and each slab's far face, which DFT holds as they are. r²SCAN+rVV10 in our DFT code (PAW, 480 eV, dipole correction) relaxed up to 6 Å on each side of the interface, and the same atoms of each slab alone, for up to three pairs of endings. The values are those of the pair with the highest work of separation less the cost of its two cuts, which is the potential's less what the bare slabs gain in DFT. Band edges are those of the unstrained bulk crystals in HSE06, plus any spin–orbit shift from r²SCAN in VASP, lined up by the atoms' potentials in each slab's middle, and followed to the interface along any field there.", "check_against_measurements": {"summary": "The valence offsets were compared with published measurements on 103 pairs, whatever face was measured, and the conduction offsets on 40, many of them derived from measured gaps. They were 0.91 and 0.93 eV off (root mean square). Half of the valence offsets were within 0.38 eV, but 19 missed by over 1 eV, and the worst by 3.9 eV. Sorted afterwards, those with a face that is said to be made neutral by a partly filled plane, or with a warning of a field, did no better than predicting no change, and those with a gap of over 6 eV were about 1.2 eV off. The work and the dipole are unchecked. About a fifth of the library was added after this comparison: most of its magnets, ordered alloys and semimetals, every crystal of over 24 atoms, and those with Pr, Nd or a noble gas.", "properties": {"valence offset": {"bar": "missed, with a mean error in a change of 0.92 eV, against a bar of 0.35 and 1.76 for predicting no change", "least_change_taken_as_resolved": "0.95 eV"}, "conduction offset": {"bar": "missed, with a mean error in a change of 0.70 eV, against a bar of 0.35 and 1.42 for predicting no change", "least_change_taken_as_resolved": "0.95 eV"}}}, "warnings": ["Nothing tests how far the two crystals would react in time, or whether this interface could be grown. Other faces, endings or oxygen contents can give very different values."], "caution": "Some of these results are doubtful; see the notes after them.", "substrate": {"formula": "MoSe2", "space_group": "P6_3/mmc", "lattice_lengths_A": [3.31, 3.31, 13.126], "face": "(0001)", "cells_in_the_ending": 1, "outer_planes_before_relaxing": "Se, Mo at 1.7 Å", "on_the_relaxed_bare_face": "each element's outermost atom lies at a depth of 0.0 Å for Se and 1.7 Å for Mo", "hse06_gap_eV": 1.4, "r2scan_rvv10_gap_without_spin_orbit_coupling_eV": 1.0, "spin_orbit_coupling_included": true, "bare_ionisation_energy_eV": 5.4, "bare_electron_affinity_eV": 4.0}, "film": {"formula": "CsICl2", "space_group": "R-3m", "lattice_lengths_A": [6.236, 6.236, 12.248], "face": "(0001)", "cells_in_the_ending": 2, "outer_planes_before_relaxing": "Cl₂, Cs at 0.5 Å, I₂ at 2.6 Å", "on_the_relaxed_bare_face": "each element's outermost atom lies at a depth of 0.0 Å for Cl, 0.7 Å for Cs and 2.5 Å for I", "note": "The lattice lengths are the unstrained crystal's, and the bare levels the strained film's.", "hse06_gap_eV": 3.21, "r2scan_rvv10_gap_without_spin_orbit_coupling_eV": 2.47, "spin_orbit_coupling_included": true, "bare_ionisation_energy_eV": 6.45, "bare_electron_affinity_eV": 3.25}, "fit": "4 cells of CsICl₂(0001) on 13 of MoSe₂(0001), with [11-20] along [7-5-20], in 123.3 Å² and 236 atoms; the film is strained by −4.3% and −4.3% in the plane and +1.8% along its normal", "values": {"valence_offset_eV": -0.93, "conduction_offset_eV": 0.87, "work_of_separation_J_per_m2": 0.17, "shortest_distance_across_A": 3.27, "interface_dipole_eV": 0.13, "alignment": "straddling (type I), with the lower conduction edge in MoSe₂ and the higher valence edge in MoSe₂"}, "standard_errors": {}, "definitions": {"valence_offset_eV": "The film's valence edge less the substrate's.", "conduction_offset_eV": "The film's conduction edge less the substrate's.", "work_of_separation_J_per_m2": "The energy to part the interface into two relaxed slabs, with the film still strained.", "shortest_distance_across_A": "The shortest distance between an atom of the substrate and one of the film.", "interface_dipole_eV": "How far joining raises the film's levels against the substrate's, from where a common vacuum level puts them."}, "search": ["the learned potential PET-MAD, with D3's dispersion, relaxed 32 placings, and has a work of separation of 0.20 J/m² for this one", "MoSe₂ ends, before relaxing and in one cell of its face, in Se, Mo at 1.7 Å", "CsICl₂(0001) is made neutral by a partly filled outer plane, and ends, before relaxing and in 2 cells of its face, in Cl₂, Cs at 0.5 Å, I₂ at 2.6 Å"], "other_endings": [], "bonding": "shortest distance across 3.27 Å (Cl–Se, the film's atom first); contacts within 1.17 times their covalent radii and 0.7 Å of both atoms' shortest: Cs–Se 4.1 per nm² at 3.92–4.26 Å", "structure": {"cell_A": [[-3.31, 11.466, 0.0], [-8.275, -8.6, 0.0], [0.0, 0.0, 61.44]], "symbols": "Se Mo Se Se Mo Se Se Mo Se Se Mo Se Se Mo Se Se Mo Se Se Mo Se Se Mo Se Se Mo Se Se Mo Se Se Mo Se Se Mo Se Se Mo Se Se Mo Se Se Mo Se Se Mo Se Se Mo Se Se Mo Se Se Mo Se Se Mo Se Se Mo Se Se Mo Se Se Mo Se Se Mo Se Se Mo Se Se Mo Se Se Mo Se Se Mo Se Se Mo Se Se Mo Se Se Mo Se Se Mo Se Se Mo Se Se Mo Se Se Mo Se Se Mo Se Se Mo Se Se Mo Se Se Mo Se Se Mo Se Se Mo Se Se Mo Se Se Mo Se Se Mo Se Se Mo Se Se Mo Se Se Mo Se Se Mo Se Se Mo Se Se Mo Se Se Mo Se Se Mo Se Cl Cl Cs I I Cl Cl Cs Cs Cl Cl I I Cl Cl Cs Cs Cl Cl I I Cl Cl Cs Cs Cl Cl I I Cl Cl Cs Cs Cl Cl I I Cs Cl Cl Cl Cl Cs I I Cl Cl Cs Cs Cl Cl I I Cl Cl Cs Cs Cl Cl I I Cl Cl Cs Cs Cl Cl I I Cl Cl Cs Cs Cl Cl I I Cs Cl Cl", "substrate_atoms": 156, "positions_from_the_learned_potential_A": [[-4.96, -4.78, 6.65], [-6.62, -3.82, 8.3], [-4.96, -4.78, 9.95], [-6.62, -3.82, 13.24], [-4.96, -4.78, 14.89], [-6.62, -3.82, 16.55], [-4.96, -4.78, 19.8], [-6.62, -3.82, 21.46], [-4.96, -4.78, 23.12], [-6.62, -3.82, 26.37], [-4.97, -4.78, 28.03], [-6.62, -3.82, 29.69], [-6.62, -1.91, 6.65], [-8.27, -0.96, 8.3], [-6.62, -1.91, 9.95], [-8.27, -0.96, 13.24], [-6.62, -1.91, 14.89], [-8.27, -0.96, 16.55], [-6.62, -1.91, 19.8], [-8.27, -0.96, 21.46], [-6.62, -1.91, 23.12], [-8.27, -0.95, 26.37], [-6.62, -1.91, 28.02], [-8.27, -0.95, 29.68], [-8.27, 0.96, 6.65], [-9.93, 1.91, 8.3], [-8.27, 0.95, 9.95], [-9.93, 1.91, 13.24], [-8.27, 0.96, 14.89], [-9.93, 1.91, 16.55], [-8.27, 0.96, 19.8], [-9.93, 1.91, 21.46], [-8.27, 0.96, 23.12], [-9.93, 1.91, 26.37], [-8.27, 0.96, 28.02], [-9.92, 1.92, 29.67], [-3.31, -1.91, 6.65], [-4.96, -0.96, 8.3], [-3.31, -1.91, 9.95], [-4.96, -0.96, 13.24], [-3.31, -1.91, 14.89], [-4.96, -0.96, 16.55], [-3.31, -1.91, 19.8], [-4.96, -0.96, 21.46], [-3.31, -1.91, 23.12], [-4.97, -0.95, 26.37], [-3.31, -1.91, 28.02], [-4.97, -0.96, 29.66], [-4.96, 0.96, 6.65], [-6.62, 1.91, 8.3], [-4.96, 0.95, 9.95], [-6.62, 1.91, 13.24], [-4.96, 0.96, 14.89], [-6.62, 1.91, 16.55], [-4.96, 0.96, 19.8], [-6.62, 1.91, 21.46], [-4.96, 0.96, 23.12], [-6.62, 1.92, 26.37], [-4.97, 0.96, 28.03], [-6.62, 1.91, 29.69], [-6.62, 3.82, 6.65], [-8.27, 4.78, 8.3], [-6.62, 3.82, 9.95], [-8.27, 4.78, 13.24], [-6.62, 3.82, 14.89], [-8.27, 4.78, 16.55], [-6.62, 3.82, 19.8], [-8.27, 4.78, 21.46], [-6.62, 3.82, 23.12], [-8.27, 4.78, 26.37], [-6.62, 3.83, 28.03], [-8.28, 4.77, 29.68], [-1.65, 0.96, 6.65], [-3.31, 1.91, 8.3], [-1.65, 0.95, 9.95], [-3.31, 1.91, 13.24], [-1.66, 0.96, 14.89], [-3.31, 1.91, 16.55], [-1.66, 0.96, 19.8], [-3.31, 1.91, 21.46], [-1.66, 0.96, 23.12], [-3.31, 1.91, 26.38], [-1.66, 0.96, 28.03], [-3.31, 1.92, 29.69], [-3.31, 3.82, 6.65], [-4.96, 4.78, 8.3], [-3.31, 3.82, 9.95], [-4.96, 4.78, 13.24], [-3.31, 3.82, 14.89], [-4.96, 4.78, 16.55], [-3.31, 3.82, 19.8], [-4.96, 4.78, 21.46], [-3.31, 3.82, 23.12], [-4.97, 4.78, 26.38], [-3.31, 3.83, 28.02], [-4.96, 4.78, 29.68], [-4.96, 6.69, 6.65], [-6.62, 7.64, 8.3], [-4.96, 6.69, 9.95], [-6.62, 7.64, 13.24], [-4.96, 6.69, 14.89], [-6.62, 7.64, 16.55], [-4.96, 6.69, 19.8], [-6.62, 7.64, 21.46], [-4.96, 6.69, 23.12], [-6.62, 7.65, 26.37], [-4.97, 6.69, 28.03], [-6.62, 7.65, 29.69], [-9.93, 3.82, 6.65], [-8.27, -6.69, 8.3], [-9.93, 3.82, 9.95], [-8.27, -6.69, 13.24], [-9.93, 3.82, 14.89], [-8.27, -6.69, 16.55], [-9.93, 3.82, 19.8], [-8.27, -6.69, 21.46], [-9.93, 3.82, 23.12], [-8.28, -6.68, 26.38], [-9.93, 3.83, 28.02], [-8.27, -6.68, 29.68], [-8.27, -4.78, 6.65], [-1.65, 4.78, 8.3], [-8.27, -4.78, 9.95], [-1.66, 4.78, 13.24], [-8.27, -4.78, 14.89], [-1.66, 4.78, 16.55], [-8.27, -4.78, 19.8], [-1.66, 4.78, 21.46], [-8.27, -4.78, 23.12], [-1.65, 4.78, 26.37], [-8.27, -4.77, 28.03], [-1.66, 4.79, 29.66], [-9.93, -1.91, 6.65], [-3.31, 7.64, 8.3], [-9.93, -1.91, 9.95], [-3.31, 7.64, 13.24], [-9.93, -1.91, 14.89], [-3.31, 7.64, 16.55], [-9.93, -1.91, 19.8], [-3.31, 7.64, 21.46], [-9.93, -1.91, 23.12], [-3.31, 7.65, 26.37], [-9.93, -1.9, 28.01], [-3.31, 7.65, 29.67], [-3.31, 9.55, 6.65], [-1.65, -0.96, 8.3], [-3.31, 9.55, 9.95], [-1.66, -0.96, 13.24], [-3.31, 9.56, 14.89], [-1.66, -0.96, 16.55], [-3.31, 9.56, 19.8], [-1.66, -0.96, 21.46], [-3.31, 9.56, 23.12], [-1.65, -0.95, 26.38], [-3.31, 9.56, 28.03], [-1.66, -0.95, 29.68], [-5.75, -3.63, 54.79], [-3.5, 6.36, 54.79], [-6.68, 5.42, 54.15], [-5.86, -3.66, 52.22], [-3.43, 6.36, 52.27], [-6.73, 5.4, 50.48], [-9.18, -4.62, 50.47], [-4.18, 3.03, 49.94], [-8.41, -1.3, 49.97], [-5.88, -3.67, 49.68], [-3.41, 6.35, 49.65], [-6.71, 5.4, 47.92], [-9.19, -4.63, 47.92], [-4.23, 3.01, 46.32], [-8.37, -1.29, 46.32], [-3.4, 6.36, 45.84], [-5.88, -3.67, 45.84], [-6.71, 5.4, 45.36], [-9.2, -4.63, 45.36], [-4.23, 3.01, 43.76], [-8.37, -1.29, 43.76], [-3.4, 6.36, 42.16], [-5.89, -3.67, 42.16], [-9.2, -4.63, 41.69], [-6.71, 5.4, 41.69], [-4.23, 3.01, 41.21], [-8.37, -1.29, 41.21], [-3.4, 6.36, 39.61], [-5.88, -3.67, 39.61], [-9.2, -4.63, 37.89], [-6.7, 5.4, 37.81], [-8.32, -1.27, 37.6], [-4.26, 3.0, 37.61], [-3.38, 6.36, 37.03], [-5.9, -3.67, 37.06], [-9.2, -4.66, 35.34], [-6.71, 5.45, 35.21], [-3.4, 6.31, 33.35], [-10.98, 1.03, 32.77], [-6.65, 5.54, 32.67], [-7.4, 2.1, 54.79], [-1.84, 0.62, 54.79], [-5.03, -0.32, 54.15], [-7.51, 2.07, 52.22], [-1.77, 0.63, 52.27], [-5.08, -0.33, 50.48], [-10.83, 1.11, 50.47], [-5.84, 8.76, 49.94], [-10.07, 4.43, 49.97], [-7.53, 2.06, 49.68], [-1.76, 0.62, 49.65], [-5.06, -0.33, 47.92], [-10.85, 1.1, 47.92], [-5.89, 8.75, 46.32], [-10.02, 4.45, 46.32], [-1.75, 0.63, 45.84], [-7.54, 2.06, 45.84], [-5.06, -0.33, 45.36], [-10.85, 1.1, 45.36], [-5.88, 8.75, 43.76], [-10.02, 4.45, 43.76], [-1.75, 0.63, 42.16], [-7.54, 2.06, 42.16], [-10.85, 1.1, 41.69], [-5.06, -0.33, 41.69], [-5.89, 8.75, 41.21], [-10.02, 4.45, 41.21], [-1.75, 0.63, 39.61], [-7.54, 2.06, 39.61], [-10.85, 1.1, 37.89], [-5.04, -0.33, 37.88], [-9.98, 4.46, 37.59], [-5.92, 8.74, 37.6], [-1.73, 0.63, 37.04], [-7.56, 2.06, 37.06], [-10.88, 1.08, 35.35], [-5.06, -0.29, 35.27], [-1.77, 0.61, 33.34], [-9.27, -4.71, 32.77], [-5.01, -0.23, 32.75]], "relaxed_positions_A": [[-4.96, -4.78, 6.65], [-6.62, -3.82, 8.3], [-4.96, -4.78, 9.95], [-6.62, -3.82, 13.24], [-4.96, -4.78, 14.89], [-6.62, -3.82, 16.55], [-4.96, -4.78, 19.8], [-6.62, -3.82, 21.46], [-4.96, -4.78, 23.12], [-6.62, -3.82, 26.36], [-4.97, -4.77, 28.01], [-6.62, -3.82, 29.67], [-6.62, -1.91, 6.65], [-8.27, -0.96, 8.3], [-6.62, -1.91, 9.95], [-8.27, -0.96, 13.24], [-6.62, -1.91, 14.89], [-8.27, -0.96, 16.55], [-6.62, -1.91, 19.8], [-8.27, -0.96, 21.46], [-6.62, -1.91, 23.12], [-8.27, -0.95, 26.35], [-6.62, -1.91, 28.01], [-8.27, -0.95, 29.67], [-8.27, 0.96, 6.65], [-9.93, 1.91, 8.3], [-8.27, 0.95, 9.95], [-9.93, 1.91, 13.24], [-8.27, 0.96, 14.89], [-9.93, 1.91, 16.55], [-8.27, 0.96, 19.8], [-9.93, 1.91, 21.46], [-8.27, 0.96, 23.12], [-9.93, 1.92, 26.35], [-8.27, 0.96, 28.01], [-9.92, 1.92, 29.66], [-3.31, -1.91, 6.65], [-4.96, -0.96, 8.3], [-3.31, -1.91, 9.95], [-4.96, -0.96, 13.24], [-3.31, -1.91, 14.89], [-4.96, -0.96, 16.55], [-3.31, -1.91, 19.8], [-4.96, -0.96, 21.46], [-3.31, -1.91, 23.12], [-4.97, -0.95, 26.35], [-3.31, -1.91, 28.0], [-4.97, -0.96, 29.65], [-4.96, 0.96, 6.65], [-6.62, 1.91, 8.3], [-4.96, 0.95, 9.95], [-6.62, 1.91, 13.24], [-4.96, 0.96, 14.89], [-6.62, 1.91, 16.55], [-4.96, 0.96, 19.8], [-6.62, 1.91, 21.46], [-4.96, 0.96, 23.12], [-6.62, 1.92, 26.36], [-4.97, 0.96, 28.01], [-6.62, 1.91, 29.67], [-6.62, 3.82, 6.65], [-8.27, 4.78, 8.3], [-6.62, 3.82, 9.95], [-8.27, 4.78, 13.24], [-6.62, 3.82, 14.89], [-8.27, 4.78, 16.55], [-6.62, 3.82, 19.8], [-8.27, 4.78, 21.46], [-6.62, 3.82, 23.12], [-8.27, 4.78, 26.36], [-6.62, 3.83, 28.02], [-8.28, 4.78, 29.67], [-1.65, 0.96, 6.65], [-3.31, 1.91, 8.3], [-1.65, 0.95, 9.95], [-3.31, 1.91, 13.24], [-1.66, 0.96, 14.89], [-3.31, 1.91, 16.55], [-1.66, 0.96, 19.8], [-3.31, 1.91, 21.46], [-1.66, 0.96, 23.12], [-3.31, 1.91, 26.35], [-1.66, 0.96, 28.01], [-3.31, 1.92, 29.67], [-3.31, 3.82, 6.65], [-4.96, 4.78, 8.3], [-3.31, 3.82, 9.95], [-4.96, 4.78, 13.24], [-3.31, 3.82, 14.89], [-4.96, 4.78, 16.55], [-3.31, 3.82, 19.8], [-4.96, 4.78, 21.46], [-3.31, 3.82, 23.12], [-4.97, 4.78, 26.35], [-3.31, 3.83, 28.01], [-4.96, 4.78, 29.67], [-4.96, 6.69, 6.65], [-6.62, 7.64, 8.3], [-4.96, 6.69, 9.95], [-6.62, 7.64, 13.24], [-4.96, 6.69, 14.89], [-6.62, 7.64, 16.55], [-4.96, 6.69, 19.8], [-6.62, 7.64, 21.46], [-4.96, 6.69, 23.12], [-6.62, 7.65, 26.35], [-4.97, 6.69, 28.01], [-6.62, 7.65, 29.67], [-9.93, 3.82, 6.65], [-8.27, -6.69, 8.3], [-9.93, 3.82, 9.95], [-8.27, -6.69, 13.24], [-9.93, 3.82, 14.89], [-8.27, -6.69, 16.55], [-9.93, 3.82, 19.8], [-8.27, -6.69, 21.46], [-9.93, 3.82, 23.12], [-8.28, -6.68, 26.36], [-9.93, 3.83, 28.01], [-8.27, -6.68, 29.67], [-8.27, -4.78, 6.65], [-1.65, 4.78, 8.3], [-8.27, -4.78, 9.95], [-1.66, 4.78, 13.24], [-8.27, -4.78, 14.89], [-1.66, 4.78, 16.55], [-8.27, -4.78, 19.8], [-1.66, 4.78, 21.46], [-8.27, -4.78, 23.12], [-1.65, 4.78, 26.35], [-8.27, -4.77, 28.01], [-1.66, 4.79, 29.65], [-9.93, -1.91, 6.65], [-3.31, 7.64, 8.3], [-9.93, -1.91, 9.95], [-3.31, 7.64, 13.24], [-9.93, -1.91, 14.89], [-3.31, 7.64, 16.55], [-9.93, -1.91, 19.8], [-3.31, 7.64, 21.46], [-9.93, -1.91, 23.12], [-3.31, 7.65, 26.35], [-9.93, -1.9, 28.0], [-3.31, 7.65, 29.66], [-3.31, 9.55, 6.65], [-1.65, -0.96, 8.3], [-3.31, 9.55, 9.95], [-1.66, -0.96, 13.24], [-3.31, 9.56, 14.89], [-1.66, -0.96, 16.55], [-3.31, 9.56, 19.8], [-1.66, -0.96, 21.46], [-3.31, 9.56, 23.12], [-1.65, -0.95, 26.35], [-3.31, 9.56, 28.01], [-1.66, -0.95, 29.66], [-5.74, -3.63, 54.76], [-3.49, 6.36, 54.76], [-6.68, 5.42, 54.11], [-5.86, -3.66, 52.19], [-3.43, 6.36, 52.24], [-6.73, 5.4, 50.45], [-9.17, -4.62, 50.43], [-4.18, 3.03, 49.91], [-8.41, -1.3, 49.94], [-5.88, -3.67, 49.65], [-3.41, 6.36, 49.62], [-6.71, 5.41, 47.88], [-9.19, -4.63, 47.88], [-4.23, 3.02, 46.28], [-8.36, -1.28, 46.28], [-3.4, 6.36, 45.81], [-5.88, -3.67, 45.81], [-6.71, 5.4, 45.33], [-9.19, -4.63, 45.33], [-4.23, 3.02, 43.73], [-8.36, -1.28, 43.73], [-3.4, 6.36, 42.13], [-5.88, -3.67, 42.13], [-9.19, -4.63, 41.65], [-6.71, 5.41, 41.65], [-4.23, 3.02, 41.18], [-8.37, -1.28, 41.18], [-3.4, 6.36, 39.58], [-5.88, -3.67, 39.58], [-9.2, -4.63, 37.92], [-6.69, 5.41, 37.88], [-8.32, -1.27, 37.57], [-4.26, 3.01, 37.58], [-3.38, 6.36, 37.01], [-5.89, -3.67, 37.04], [-9.18, -4.66, 35.36], [-6.7, 5.45, 35.27], [-3.39, 6.28, 33.33], [-11.01, 1.01, 32.78], [-6.66, 5.53, 32.74], [-7.4, 2.11, 54.76], [-1.84, 0.63, 54.76], [-5.02, -0.31, 54.11], [-7.51, 2.07, 52.19], [-1.77, 0.63, 52.24], [-5.07, -0.33, 50.45], [-10.83, 1.11, 50.43], [-5.83, 8.76, 49.91], [-10.06, 4.44, 49.94], [-7.53, 2.06, 49.65], [-1.76, 0.62, 49.62], [-5.05, -0.33, 47.88], [-10.85, 1.11, 47.88], [-5.88, 8.75, 46.28], [-10.02, 4.45, 46.28], [-1.74, 0.63, 45.81], [-7.54, 2.06, 45.81], [-5.06, -0.33, 45.33], [-10.85, 1.11, 45.33], [-5.88, 8.75, 43.73], [-10.02, 4.45, 43.73], [-1.74, 0.63, 42.13], [-7.54, 2.06, 42.13], [-10.85, 1.11, 41.65], [-5.05, -0.33, 41.65], [-5.88, 8.75, 41.18], [-10.02, 4.45, 41.18], [-1.74, 0.63, 39.58], [-7.54, 2.06, 39.58], [-10.86, 1.1, 37.89], [-5.04, -0.32, 37.96], [-9.98, 4.46, 37.57], [-5.92, 8.74, 37.57], [-1.73, 0.63, 37.01], [-7.55, 2.06, 37.04], [-10.9, 1.07, 35.34], [-5.06, -0.26, 35.33], [-1.77, 0.6, 33.31], [-9.23, -4.71, 32.8], [-5.05, -0.18, 32.82]], "largest_force_eV_per_A": 0.028}, "notes_on_the_results": {"warnings": ["CsICl₂'s bare levels, and so the dipole, are those of its partly filled plane, and may be far from a real surface's. So may the line-up, where the crystals hardly bond."]}, "run_times": ["structure search with the learned potential PET-MAD and D3 (236 atoms): 314 s on 16 vCPUs (AMD EPYC).", "r²SCAN+rVV10 potentials and edges of a bulk crystal in our DFT code, 2 runs (4 to 6 atoms): 5 to 6 s each on 16 vCPUs (AMD EPYC, Intel Xeon).", "HSE06 band edges of a bulk crystal in our DFT code, 2 runs (4 to 6 atoms): 6 to 9 s each on 16 vCPUs (AMD EPYC).", "r²SCAN+rVV10 relaxation of a slab in our DFT code, 3 runs (80 to 236 atoms): 70 to 1,277 s each on 16 vCPUs (AMD EPYC).", "r²SCAN+rVV10 single point of a slab in our DFT code, 3 runs (80 to 236 atoms): 40 to 436 s each on 16 vCPUs (AMD EPYC)."]}